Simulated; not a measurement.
{"material": "I-42d CuAlSe₂(101) on P6₃mc InN(11-20)", "family": "junctions of semiconductors and insulators", "design": {"substrate": "InN", "film": "CuAlSe2", "fit": 1}, "method": "One abrupt interface between two stoichiometric slabs in vacuum, at 0 K, with the film strained to the substrate. Indices are on the axes of each space group's standard setting. Each crystal was relaxed beforehand in r²SCAN+rVV10 in VASP. The learned potential PET-MAD ranked its faces and endings, and with D3 chose the arrangement, and but for magnetic metals and some other magnets set the film's thinning and inner displacements and each slab's far face, which DFT holds as they are. r²SCAN+rVV10 in our DFT code (PAW, 480 eV, dipole correction) relaxed up to 6 Å on each side of the interface, and the same atoms of each slab alone, for up to three pairs of endings. The values are those of the pair with the highest work of separation less the cost of its two cuts, which is the potential's less what the bare slabs gain in DFT. Band edges are those of the unstrained bulk crystals in HSE06, plus any spin–orbit shift from r²SCAN in VASP, lined up by the atoms' potentials in each slab's middle, and followed to the interface along any field there.", "check_against_measurements": {"summary": "The valence offsets were compared with published measurements on 103 pairs, whatever face was measured, and the conduction offsets on 40, many of them derived from measured gaps. They were 0.91 and 0.93 eV off (root mean square). Half of the valence offsets were within 0.38 eV, but 19 missed by over 1 eV, and the worst by 3.9 eV. Sorted afterwards, those with a face that is said to be made neutral by a partly filled plane, or with a warning of a field, did no better than predicting no change, and those with a gap of over 6 eV were about 1.2 eV off. The work and the dipole are unchecked. About a fifth of the library was added after this comparison: most of its magnets, ordered alloys and semimetals, every crystal of over 24 atoms, and those with Pr, Nd or a noble gas.", "properties": {"valence offset": {"bar": "missed, with a mean error in a change of 0.92 eV, against a bar of 0.35 and 1.76 for predicting no change", "least_change_taken_as_resolved": "0.95 eV"}, "conduction offset": {"bar": "missed, with a mean error in a change of 0.70 eV, against a bar of 0.35 and 1.42 for predicting no change", "least_change_taken_as_resolved": "0.95 eV"}}}, "known_limit": "Our DFT code often warns that a k-mesh, which is shifted off Γ, lacks the crystal's symmetry. For 107 bulk crystals with that warning, the HSE06 gaps were within 0.1 eV of VASP's. Its effect on the slabs is untested.", "warnings": ["Nothing tests how far the two crystals would react in time, or whether this interface could be grown. Other faces, endings or oxygen contents can give very different values."], "caution": "Some of these results are doubtful; see the notes after them.", "substrate": {"formula": "InN", "space_group": "P6_3mc", "lattice_lengths_A": [3.54, 3.54, 5.723], "face": "(11-20)", "cells_in_the_ending": 1, "outer_planes_before_relaxing": "In₂N₂, In₂N₂ at 1.8 Å", "on_the_relaxed_bare_face": "each element's outermost atom lies at a depth of 0.0 Å for N and 0.2 Å for In", "hse06_gap_eV": 0.68, "r2scan_rvv10_gap_without_spin_orbit_coupling_eV": 0.04, "spin_orbit_coupling_included": true, "bare_ionisation_energy_eV": 5.96, "bare_electron_affinity_eV": 5.27}, "film": {"formula": "CuAlSe2", "space_group": "I-42d", "lattice_lengths_A": [5.575, 5.575, 11.013], "face": "(101)", "cells_in_the_ending": 1, "outer_planes_before_relaxing": "Se, Al at 0.6 Å, Se at 1.2 Å, Al at 1.9 Å", "on_the_relaxed_bare_face": "each element's outermost atom lies at a depth of 0.0 Å for Se, 1.3 Å for Al and 2.9 Å for Cu", "note": "The lattice lengths are the unstrained crystal's, and the bare levels the strained film's.", "hse06_gap_eV": 2.31, "r2scan_rvv10_gap_without_spin_orbit_coupling_eV": 1.52, "spin_orbit_coupling_included": true, "bare_ionisation_energy_eV": 6.07, "bare_electron_affinity_eV": 3.76}, "fit": "2 cells of CuAlSe₂(101) on 2 of InN(11-20), with [010] along [0001], in 70.2 Å² and 184 atoms; the film is strained by +2.6% and −0.6% in the plane and −1.1% along its normal", "values": {"valence_offset_eV": 0.25, "conduction_offset_eV": 1.87, "work_of_separation_J_per_m2": 1.34, "shortest_distance_across_A": 1.82, "interface_dipole_eV": 0.36, "alignment": "staggered (type II), with the lower conduction edge in InN and the higher valence edge in CuAlSe₂"}, "standard_errors": {"valence_offset_eV": 0.2, "conduction_offset_eV": 0.2, "interface_dipole_eV": 0.2}, "definitions": {"valence_offset_eV": "The film's valence edge less the substrate's.", "conduction_offset_eV": "The film's conduction edge less the substrate's.", "work_of_separation_J_per_m2": "The energy to part the interface into two relaxed slabs, with the film still strained.", "shortest_distance_across_A": "The shortest distance between an atom of the substrate and one of the film.", "interface_dipole_eV": "How far joining raises the film's levels against the substrate's, from where a common vacuum level puts them.", "standard_errors": "Rough allowances for tied endings, a field in a slab, charge in r²SCAN's bands or a semimetal's gap on the k-mesh. They aren't statistical, and leave out the method's own error."}, "search": ["the learned potential PET-MAD, with D3's dispersion, relaxed 32 placings of 2 pairs of endings, and has a work of separation of 1.26 J/m² for this one", "InN ends, before relaxing and in one cell of its face, in In₂N₂, In₂N₂ at 1.8 Å", "CuAlSe₂ ends, before relaxing and in one cell of its face, in Se, Al at 0.6 Å, Se at 1.2 Å, Al at 1.9 Å"], "other_endings": ["in the same DFT with CuAlSe₂ ending in Cu, Se at 0.6 Å, Cu at 1.2 Å, Se at 1.9 Å, which ranks 0.25 J/m² behind: valence offset +0.64 eV, conduction offset +2.26 eV, dipole +0.55 eV and work of separation 1.08 J/m², with a bare ionisation energy of 5.86 eV for CuAlSe₂ and Cu–N nearest across (its joined cell's furthest atom, of Cu, moved 1.37 Å; less sure, for charge in r²SCAN's own bands and a rearranged joined cell)"], "bonding": "shortest distance across 1.82 Å (Al–N, the film's atom first); contacts within 1.17 times their covalent radii and 0.7 Å of both atoms' shortest: Al–N 2.8 per nm² at 1.82–1.85 Å, Se–In 5.7 per nm² at 2.78–3.01 Å", "structure": {"cell_A": [[5.723, 0.0, 0.0], [0.0, 12.264, 0.0], [0.0, 0.0, 60.48]], "symbols": "In In N N In In N N In In N N In In N N In In N N In In N N In In N N In In N N In In N N In In N N In In N N In In N N In In N N In In N N In In N N In In N N In In N N In In N N In In N N In In N N In In N N In In N N In In N N In In N N In In N N In In N N Cu Se Cu Se Al Se Al Se Cu Se Cu Se Al Se Al Se Cu Se Cu Se Al Se Al Se Cu Se Cu Se Al Se Al Se Cu Se Cu Se Al Se Al Se Cu Se Cu Se Al Se Al Se Cu Se Cu Se Al Se Al Se Cu Se Cu Se Al Se Al Se Cu Se Cu Se Al Se Al Se Cu Se Cu Se Al Se Al Se", "substrate_atoms": 104, "positions_from_the_learned_potential_A": [[5.6, 3.88, 7.32], [2.74, 2.25, 7.32], [3.57, 4.13, 7.07], [0.71, 2.0, 7.07], [0.01, 0.99, 8.82], [2.87, 5.14, 8.82], [3.57, 1.03, 8.86], [0.71, 5.1, 8.87], [0.0, 4.08, 10.66], [2.87, 2.05, 10.66], [3.56, 4.1, 10.62], [0.7, 2.03, 10.62], [0.01, 1.02, 12.4], [2.87, 5.11, 12.4], [3.57, 1.02, 12.4], [0.7, 5.11, 12.4], [0.01, 4.09, 14.17], [2.87, 2.04, 14.17], [3.57, 4.09, 14.17], [0.7, 2.04, 14.17], [0.01, 1.02, 15.94], [2.87, 5.11, 15.94], [3.57, 1.02, 15.94], [0.7, 5.11, 15.94], [0.01, 4.09, 17.71], [2.87, 2.04, 17.71], [3.57, 4.09, 17.71], [0.7, 2.04, 17.71], [0.01, 1.02, 19.48], [2.87, 5.11, 19.48], [3.57, 1.02, 19.48], [0.7, 5.11, 19.48], [0.01, 4.09, 21.25], [2.87, 2.04, 21.25], [3.57, 4.09, 21.25], [0.7, 2.04, 21.25], [0.01, 1.02, 23.02], [2.87, 5.11, 23.02], [3.57, 1.02, 23.02], [0.7, 5.11, 23.02], [0.01, 4.05, 24.76], [2.89, 2.02, 24.79], [3.58, 4.04, 24.72], [0.71, 2.01, 24.86], [0.03, 1.06, 26.68], [2.89, 5.02, 26.5], [3.58, 0.99, 26.56], [0.74, 5.11, 26.5], [0.04, 4.15, 28.28], [2.95, 2.09, 28.3], [3.72, 3.99, 28.12], [0.82, 2.09, 28.58], [5.6, 10.01, 7.32], [2.74, 8.38, 7.32], [3.57, 10.26, 7.07], [0.71, 8.13, 7.07], [0.01, 7.13, 8.82], [2.87, 11.27, 8.82], [3.57, 7.16, 8.86], [0.71, 11.23, 8.87], [0.0, 10.21, 10.66], [2.87, 8.19, 10.66], [3.56, 10.23, 10.62], [0.7, 8.16, 10.62], [0.01, 7.15, 12.4], [2.87, 11.24, 12.4], [3.57, 7.15, 12.4], [0.7, 11.24, 12.4], [0.01, 10.22, 14.17], [2.87, 8.18, 14.17], [3.57, 10.22, 14.17], [0.7, 8.18, 14.17], [0.01, 7.15, 15.94], [2.87, 11.24, 15.94], [3.57, 7.15, 15.94], [0.7, 11.24, 15.94], [0.01, 10.22, 17.71], [2.87, 8.18, 17.71], [3.57, 10.22, 17.71], [0.7, 8.18, 17.71], [0.01, 7.15, 19.48], [2.87, 11.24, 19.48], [3.57, 7.15, 19.48], [0.7, 11.24, 19.48], [0.01, 10.22, 21.25], [2.87, 8.18, 21.25], [3.57, 10.22, 21.25], [0.7, 8.18, 21.25], [0.01, 7.15, 23.02], [2.87, 11.24, 23.02], [3.57, 7.15, 23.02], [0.7, 11.24, 23.02], [5.72, 10.26, 24.81], [2.85, 8.19, 24.73], [3.55, 10.23, 24.79], [0.68, 8.21, 24.81], [5.68, 7.1, 26.51], [2.87, 11.23, 26.59], [3.53, 7.06, 26.48], [0.7, 11.27, 26.64], [5.6, 10.22, 28.31], [2.72, 8.22, 28.02], [3.53, 10.06, 28.23], [0.57, 8.16, 28.31], [2.93, 3.79, 52.63], [4.12, 8.65, 53.41], [5.55, 7.38, 52.08], [4.6, 5.08, 51.82], [3.13, 9.26, 51.36], [1.69, 7.43, 50.64], [3.04, 5.52, 50.05], [4.47, 9.84, 49.41], [0.17, 7.98, 48.84], [4.44, 6.16, 48.2], [0.16, 4.32, 47.58], [1.6, 8.6, 46.96], [3.02, 6.76, 46.35], [1.62, 4.91, 45.74], [0.16, 9.19, 45.12], [4.46, 7.36, 44.51], [0.16, 5.5, 43.9], [1.58, 9.79, 43.27], [3.02, 7.95, 42.66], [1.6, 6.09, 42.04], [3.02, 4.26, 41.43], [4.48, 8.54, 40.82], [0.16, 6.69, 40.2], [4.46, 4.86, 39.59], [3.03, 9.13, 38.97], [1.58, 7.29, 38.35], [3.02, 5.45, 37.74], [4.46, 9.72, 37.12], [0.16, 7.89, 36.51], [4.48, 6.04, 35.89], [0.16, 4.19, 35.28], [1.58, 8.51, 34.63], [3.09, 6.72, 34.08], [1.68, 4.82, 33.57], [0.09, 9.04, 32.81], [4.53, 7.24, 31.81], [0.18, 5.26, 31.78], [1.3, 9.88, 30.88], [0.54, 7.65, 30.08], [1.73, 5.59, 30.0], [0.07, 9.92, 52.63], [1.26, 2.51, 53.41], [2.69, 1.25, 52.08], [1.74, 11.21, 51.82], [0.27, 3.13, 51.36], [4.55, 1.3, 50.64], [0.18, 11.66, 50.05], [1.6, 3.71, 49.41], [3.04, 1.85, 48.84], [1.58, 0.03, 48.2], [3.02, 10.45, 47.58], [4.46, 2.46, 46.96], [0.16, 0.63, 46.35], [4.48, 11.04, 45.74], [3.03, 3.06, 45.12], [1.6, 1.23, 44.51], [3.03, 11.63, 43.9], [4.44, 3.66, 43.27], [0.16, 1.82, 42.66], [4.46, 12.23, 42.04], [0.16, 10.39, 41.43], [1.62, 2.41, 40.82], [3.03, 0.56, 40.2], [1.6, 10.99, 39.59], [0.16, 3.0, 38.97], [4.44, 1.16, 38.35], [0.16, 11.58, 37.74], [1.6, 3.59, 37.12], [3.02, 1.76, 36.51], [1.62, 12.17, 35.89], [3.03, 10.32, 35.28], [4.49, 2.32, 34.71], [0.13, 0.44, 34.03], [4.37, 10.89, 33.4], [2.97, 2.89, 32.93], [1.55, 1.1, 32.21], [2.9, 11.51, 31.59], [4.54, 3.47, 31.22], [0.21, 1.75, 30.29], [4.25, 0.13, 29.84]], "relaxed_positions_A": [[5.6, 3.88, 7.32], [2.74, 2.25, 7.32], [3.57, 4.13, 7.07], [0.71, 2.0, 7.07], [0.01, 0.99, 8.82], [2.87, 5.14, 8.82], [3.57, 1.03, 8.86], [0.71, 5.1, 8.87], [0.0, 4.08, 10.66], [2.87, 2.05, 10.66], [3.56, 4.1, 10.62], [0.7, 2.03, 10.62], [0.01, 1.02, 12.4], [2.87, 5.11, 12.4], [3.57, 1.02, 12.4], [0.7, 5.11, 12.4], [0.01, 4.09, 14.17], [2.87, 2.04, 14.17], [3.57, 4.09, 14.17], [0.7, 2.04, 14.17], [0.01, 1.02, 15.94], [2.87, 5.11, 15.94], [3.57, 1.02, 15.94], [0.7, 5.11, 15.94], [0.01, 4.09, 17.71], [2.87, 2.04, 17.71], [3.57, 4.09, 17.71], [0.7, 2.04, 17.71], [0.01, 1.02, 19.48], [2.87, 5.11, 19.48], [3.57, 1.02, 19.48], [0.7, 5.11, 19.48], [0.01, 4.09, 21.25], [2.87, 2.04, 21.25], [3.57, 4.09, 21.25], [0.7, 2.04, 21.25], [0.01, 1.02, 23.02], [2.87, 5.11, 23.02], [3.57, 1.02, 23.02], [0.7, 5.11, 23.02], [0.01, 4.05, 24.76], [2.89, 2.01, 24.8], [3.58, 4.03, 24.7], [0.71, 2.0, 24.86], [0.03, 1.06, 26.69], [2.9, 5.01, 26.5], [3.59, 0.98, 26.57], [0.75, 5.11, 26.49], [0.07, 4.15, 28.28], [2.96, 2.08, 28.32], [3.75, 3.97, 28.09], [0.83, 2.09, 28.58], [5.6, 10.01, 7.32], [2.74, 8.38, 7.32], [3.57, 10.26, 7.07], [0.71, 8.13, 7.07], [0.01, 7.13, 8.82], [2.87, 11.27, 8.82], [3.57, 7.16, 8.86], [0.71, 11.23, 8.87], [0.0, 10.21, 10.66], [2.87, 8.19, 10.66], [3.56, 10.23, 10.62], [0.7, 8.16, 10.62], [0.01, 7.15, 12.4], [2.87, 11.24, 12.4], [3.57, 7.15, 12.4], [0.7, 11.24, 12.4], [0.01, 10.22, 14.17], [2.87, 8.18, 14.17], [3.57, 10.22, 14.17], [0.7, 8.18, 14.17], [0.01, 7.15, 15.94], [2.87, 11.24, 15.94], [3.57, 7.15, 15.94], [0.7, 11.24, 15.94], [0.01, 10.22, 17.71], [2.87, 8.18, 17.71], [3.57, 10.22, 17.71], [0.7, 8.18, 17.71], [0.01, 7.15, 19.48], [2.87, 11.24, 19.48], [3.57, 7.15, 19.48], [0.7, 11.24, 19.48], [0.01, 10.22, 21.25], [2.87, 8.18, 21.25], [3.57, 10.22, 21.25], [0.7, 8.18, 21.25], [0.01, 7.15, 23.02], [2.87, 11.24, 23.02], [3.57, 7.15, 23.02], [0.7, 11.24, 23.02], [5.72, 10.26, 24.82], [2.86, 8.19, 24.75], [3.56, 10.23, 24.78], [0.69, 8.21, 24.8], [5.7, 7.1, 26.51], [2.89, 11.22, 26.6], [3.55, 7.05, 26.47], [0.72, 11.28, 26.64], [5.63, 10.22, 28.31], [2.76, 8.19, 28.05], [3.56, 10.05, 28.22], [0.61, 8.15, 28.29], [2.89, 3.8, 52.68], [4.08, 8.66, 53.46], [5.51, 7.39, 52.13], [4.57, 5.09, 51.87], [3.1, 9.27, 51.41], [1.65, 7.44, 50.69], [3.0, 5.53, 50.1], [4.43, 9.85, 49.46], [0.14, 7.99, 48.89], [4.4, 6.17, 48.25], [0.13, 4.33, 47.63], [1.56, 8.61, 47.01], [2.99, 6.77, 46.4], [1.59, 4.92, 45.79], [0.13, 9.2, 45.18], [4.42, 7.37, 44.56], [0.13, 5.51, 43.95], [1.54, 9.8, 43.33], [2.99, 7.96, 42.71], [1.56, 6.1, 42.09], [2.99, 4.27, 41.48], [4.45, 8.55, 40.87], [0.13, 6.7, 40.25], [4.42, 4.87, 39.64], [2.99, 9.14, 39.03], [1.54, 7.3, 38.41], [2.99, 5.46, 37.79], [4.42, 9.74, 37.17], [0.13, 7.9, 36.56], [4.45, 6.05, 35.95], [0.13, 4.2, 35.33], [1.49, 8.57, 34.67], [2.8, 6.65, 34.39], [1.63, 4.78, 33.58], [0.07, 9.08, 32.76], [4.55, 7.28, 31.71], [0.16, 5.28, 31.77], [1.33, 9.89, 30.86], [0.55, 7.64, 30.04], [1.75, 5.56, 30.0], [0.03, 9.94, 52.68], [1.22, 2.52, 53.46], [2.65, 1.26, 52.13], [1.71, 11.23, 51.87], [0.24, 3.14, 51.41], [4.51, 1.31, 50.69], [0.14, 11.67, 50.1], [1.57, 3.72, 49.46], [3.0, 1.86, 48.89], [1.54, 0.04, 48.25], [2.99, 10.47, 47.63], [4.42, 2.47, 47.01], [0.13, 0.64, 46.4], [4.45, 11.05, 45.79], [2.99, 3.07, 45.18], [1.56, 1.24, 44.56], [2.99, 11.64, 43.95], [4.4, 3.67, 43.33], [0.13, 1.83, 42.71], [4.42, 12.24, 42.09], [0.13, 10.4, 41.48], [1.59, 2.42, 40.87], [2.99, 0.57, 40.25], [1.56, 11.0, 39.64], [0.13, 3.01, 39.03], [4.4, 1.17, 38.41], [0.13, 11.59, 37.79], [1.56, 3.6, 37.17], [2.99, 1.77, 36.56], [1.59, 12.18, 35.95], [2.99, 10.33, 35.33], [4.45, 2.33, 34.76], [0.11, 0.45, 34.08], [4.34, 10.9, 33.45], [2.98, 2.88, 32.94], [1.53, 1.11, 32.24], [2.9, 11.53, 31.62], [4.53, 3.47, 31.21], [0.21, 1.75, 30.3], [4.25, 0.14, 29.85]], "largest_force_eV_per_A": 0.057}, "notes_on_the_results": {"warnings": ["r²SCAN all but closes InN's gap, so its edges are less sure.", "In r²SCAN's narrower gaps the two crystals' bands overlap, so charge that passes between them may make the offsets too small.", "The joined cell has rearranged, moving an atom of Al in CuAlSe₂ by 2.5 Å, and another search could end elsewhere."]}, "run_times": ["structure search with the learned potential PET-MAD and D3 (184 atoms): 561 s on 16 vCPUs (AMD EPYC).", "r²SCAN+rVV10 potentials and edges of a bulk crystal in our DFT code, 2 runs (4 to 8 atoms): 4 to 7 s each on 16 vCPUs (AMD EPYC).", "HSE06 band edges of a bulk crystal in our DFT code, 2 runs (4 to 8 atoms): 6 to 10 s each on 16 vCPUs (AMD EPYC).", "r²SCAN+rVV10 relaxation of a slab in our DFT code, 5 runs (80 to 184 atoms): 77 to 1,368 s each on 16 vCPUs (AMD EPYC, Intel Xeon).", "r²SCAN+rVV10 single point of a slab in our DFT code, 5 runs (80 to 184 atoms): 50 to 755 s each on 16 vCPUs (AMD EPYC, Intel Xeon)."]}